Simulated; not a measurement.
{"material": "R-3c FeBO₃(10-14) on Fm-3m KI(100)", "family": "junctions of semiconductors and insulators", "design": {"substrate": "KI", "film": "FeBO3", "fit": 1}, "method": "One abrupt interface between two stoichiometric slabs in vacuum, at 0 K, with the film strained to the substrate. Indices are on the axes of each space group's standard setting. Each crystal was relaxed beforehand in r²SCAN+rVV10 in VASP. The learned potential PET-MAD ranked its faces and endings, and with D3 chose the arrangement, and but for magnetic metals and some other magnets set the film's thinning and inner displacements and each slab's far face, which DFT holds as they are. r²SCAN+rVV10 in our DFT code (PAW, 480 eV, dipole correction) relaxed up to 6 Å on each side of the interface, and the same atoms of each slab alone, for up to three pairs of endings. The values are those of the pair with the highest work of separation less the cost of its two cuts, which is the potential's less what the bare slabs gain in DFT. Band edges are those of the unstrained bulk crystals in HSE06, plus any spin–orbit shift from r²SCAN in VASP, lined up by the atoms' potentials in each slab's middle, and followed to the interface along any field there.", "check_against_measurements": {"summary": "The valence offsets were compared with published measurements on 103 pairs, whatever face was measured, and the conduction offsets on 40, many of them derived from measured gaps. They were 0.91 and 0.93 eV off (root mean square). Half of the valence offsets were within 0.38 eV, but 19 missed by over 1 eV, and the worst by 3.9 eV. Sorted afterwards, those with a face that is said to be made neutral by a partly filled plane, or with a warning of a field, did no better than predicting no change, and those with a gap of over 6 eV were about 1.2 eV off. The work and the dipole are unchecked. About a fifth of the library was added after this comparison: most of its magnets, ordered alloys and semimetals, every crystal of over 24 atoms, and those with Pr, Nd or a noble gas.", "properties": {"valence offset": {"bar": "missed, with a mean error in a change of 0.92 eV, against a bar of 0.35 and 1.76 for predicting no change", "least_change_taken_as_resolved": "0.95 eV"}, "conduction offset": {"bar": "missed, with a mean error in a change of 0.70 eV, against a bar of 0.35 and 1.42 for predicting no change", "least_change_taken_as_resolved": "0.95 eV"}}}, "known_limit": "Our DFT code often warns that a k-mesh, which is shifted off Γ, lacks the crystal's symmetry. For 107 bulk crystals with that warning, the HSE06 gaps were within 0.1 eV of VASP's. Its effect on the slabs is untested.", "warnings": ["HSE06 can miss a magnet's gap by over 1 eV. It makes those of iron(III)'s and chromium(III)'s oxides too wide, and those of manganese(II)'s compounds too narrow.", "Nothing tests how far the two crystals would react in time, or whether this interface could be grown. Other faces, endings or oxygen contents can give very different values."], "substrate": {"formula": "KI", "space_group": "Fm-3m", "lattice_lengths_A": [7.013, 7.013, 7.013], "face": "(100)", "cells_in_the_ending": 1, "outer_planes_before_relaxing": "KI, KI at 3.5 Å", "on_the_relaxed_bare_face": "each element's outermost atom lies at a depth of 0.0 Å for I and 0.1 Å for K", "hse06_gap_eV": 4.71, "r2scan_rvv10_gap_without_spin_orbit_coupling_eV": 4.57, "spin_orbit_coupling_included": true, "bare_ionisation_energy_eV": 5.9, "bare_electron_affinity_eV": 1.19}, "film": {"formula": "FeBO3", "space_group": "R-3c", "lattice_lengths_A": [4.614, 4.614, 14.378], "face": "(10-14)", "cells_in_the_ending": 1, "outer_planes_before_relaxing": "O₂, Fe₂B₂O₂ at 0.8 Å, O₂ at 1.6 Å, O₂ at 2.7 Å", "on_the_relaxed_bare_face": "each element's outermost atom lies at a depth of 0.0 Å for O, 0.7 Å for B and 0.9 Å for Fe", "space_group_note": "The group is that without the spins. The cell was relaxed in a magnetic order of lower symmetry.", "note": "The lattice lengths are the unstrained crystal's, and the bare levels the strained film's.", "hse06_gap_eV": 3.73, "r2scan_rvv10_gap_without_spin_orbit_coupling_eV": 1.78, "spin_orbit_coupling_included": false, "bare_ionisation_energy_eV": 8.52, "bare_electron_affinity_eV": 4.78}, "fit": "3 cells of FeBO₃(10-14) on 4 of KI(100), with [20-2-1] along [001], in 98.4 Å² and 258 atoms; the film is strained by +1.3% and −2.1% in the plane and +0.7% along its normal", "values": {"valence_offset_eV": -2.16, "conduction_offset_eV": -3.14, "work_of_separation_J_per_m2": 0.29, "shortest_distance_across_A": 2.94, "interface_dipole_eV": 0.45, "alignment": "staggered (type II), with the lower conduction edge in FeBO₃ and the higher valence edge in KI"}, "standard_errors": {}, "definitions": {"valence_offset_eV": "The film's valence edge less the substrate's.", "conduction_offset_eV": "The film's conduction edge less the substrate's.", "work_of_separation_J_per_m2": "The energy to part the interface into two relaxed slabs, with the film still strained.", "shortest_distance_across_A": "The shortest distance between an atom of the substrate and one of the film.", "interface_dipole_eV": "How far joining raises the film's levels against the substrate's, from where a common vacuum level puts them."}, "search": ["the learned potential PET-MAD, with D3's dispersion, relaxed 32 placings, and has a work of separation of 0.37 J/m² for this one", "KI ends, before relaxing and in one cell of its face, in KI, KI at 3.5 Å", "FeBO₃ ends, before relaxing and in one cell of its face, in O₂, Fe₂B₂O₂ at 0.8 Å, O₂ at 1.6 Å, O₂ at 2.7 Å", "the potential has no spin, and was given Ga in place of Fe"], "other_endings": [], "bonding": "shortest distance across 2.94 Å (O–K, the film's atom first); contacts within 1.17 times their covalent radii and 0.7 Å of both atoms' shortest: O–K 3.0 per nm² at 2.94–3.13 Å, Fe–K 2.0 per nm² at 3.74–3.81 Å", "magnetism": ["bulk FeBO₃ is antiferromagnetic, with 4.1 µB on Fe, which came lowest from 6 collinear starts in VASP's r²SCAN before it was relaxed, by 56 meV for each magnetic atom; longer and non-collinear orders weren't tried, and the real crystal's may differ", "in our DFT code's spheres, which differ from VASP's, its magnetic atoms nearest the interface have 3.7 to 3.8 µB on Fe, against 3.8 µB on Fe at the bare face; inside the slab they have 3.9 µB on Fe", "FeBO₃'s cells are counted as magnetic ones, and its slab's moments needn't cancel", "with spins started as in the bulk, the joined cell has 0.0 µB, and its parts 0.0"], "moments_of_the_structures_atoms_bohr_magnetons": [0.0, -0.0, -0.0, 0.0, 0.0, -0.0, -0.0, 0.0, 0.0, -0.0, -0.0, 0.02, 0.0, -0.0, -0.0, -0.0, -0.0, -0.0, 0.0, -0.0, -0.0, 0.0, 0.0, -0.03, 0.0, -0.0, -0.0, 0.0, 0.0, -0.0, -0.0, 0.0, 0.0, -0.0, 0.0, 0.02, 0.0, -0.0, -0.0, 0.0, -0.0, 0.0, 0.0, -0.0, -0.0, 0.0, -0.0, -0.02, -0.13, 0.13, 3.75, -3.75, 0.0, -0.0, -0.0, 0.0, 0.03, -0.03, 0.03, -0.03, 3.89, -3.89, -0.0, 0.0, -0.0, 0.0, 0.0, -0.01, 0.0, 0.0, 3.89, -3.89, -0.0, -0.0, -0.0, -0.0, 0.0, 0.0, -0.0, 0.0, 3.91, -3.9, 0.0, 0.0, -0.0, -0.0, 0.0, 0.0, 0.0, 0.0, 3.91, -3.9, -0.0, 0.0, -0.0, -0.0, -0.0, 0.01, -0.0, 0.01, 3.9, -3.9, 0.0, -0.0, 0.01, 0.0, 0.03, -0.04, 0.02, -0.04, 3.77, -3.77, -0.0, 0.0, -0.01, 0.0, -0.14, 0.13, -0.13, 0.13, 3.75, -3.75, 0.0, -0.0, -0.0, 0.0, 0.03, -0.03, 0.03, -0.03, 3.89, -3.89, -0.0, 0.0, -0.0, 0.0, 0.0, -0.01, 0.0, 0.0, 3.89, -3.89, -0.0, -0.0, -0.0, -0.0, 0.0, 0.0, -0.0, 0.0, 3.91, -3.9, 0.0, 0.0, -0.0, -0.0, 0.0, 0.0, 0.0, 0.0, 3.91, -3.9, -0.0, 0.0, -0.0, -0.0, -0.0, 0.0, -0.01, 0.0, 3.91, -3.91, 0.0, -0.0, 0.0, -0.0, 0.03, -0.02, 0.03, -0.03, 3.78, -3.73, -0.0, 0.0, 0.0, 0.0, -0.13, 0.13, -0.13, 0.13, 3.75, -3.75, 0.0, -0.0, -0.0, 0.0, 0.03, -0.03, 0.03, -0.03, 3.89, -3.89, -0.0, 0.0, -0.0, 0.0, 0.0, -0.01, 0.0, 0.0, 3.89, -3.89, -0.0, -0.0, -0.0, -0.0, 0.0, 0.0, -0.0, 0.0, 3.91, -3.9, 0.0, 0.0, -0.0, -0.0, 0.0, -0.0, 0.0, 0.0, 3.91, -3.9, -0.0, 0.0, -0.0, -0.0, -0.01, 0.01, -0.01, 0.0, 3.91, -3.9, 0.0, -0.0, -0.0, -0.0, 0.04, -0.03, 0.04, -0.03, 3.73, -3.79, -0.0, 0.0, -0.0, 0.01, -0.13, 0.14], "structure": {"cell_A": [[4.959, 4.959, 0.0], [-9.918, 9.918, 0.0], [0.0, 0.0, 51.2]], "symbols": "K I K I K I K I K I K I K I K I K I K I K I K I K I K I K I K I K I K I K I K I K I K I K I K I O O Fe Fe B B O O O O O O Fe Fe B B O O O O O O Fe Fe B B O O O O O O Fe Fe B B O O O O O O Fe Fe B B O O O O O O Fe Fe B B O O O O O O Fe Fe B B O O O O O O Fe Fe B B O O O O O O Fe Fe B B O O O O O O Fe Fe B B O O O O O O Fe Fe B B O O O O O O Fe Fe B B O O O O O O Fe Fe B B O O O O O O Fe Fe B B O O O O O O Fe Fe B B O O O O O O Fe Fe B B O O O O O O Fe Fe B B O O O O O O Fe Fe B B O O O O O O Fe Fe B B O O O O O O Fe Fe B B O O O O O O Fe Fe B B O O O O", "substrate_atoms": 48, "positions_from_the_learned_potential_A": [[-2.48, 7.44, 6.75], [-4.96, 4.96, 6.71], [-4.95, 4.97, 10.22], [-2.48, 7.44, 10.24], [-2.48, 7.44, 13.73], [0.0, 9.92, 13.73], [-4.96, 4.96, 17.24], [-2.48, 7.44, 17.24], [-2.41, 7.43, 20.83], [-4.92, 4.98, 20.71], [-4.79, 5.05, 24.37], [-2.26, 7.44, 24.19], [-7.44, 7.44, 6.75], [-4.96, 9.92, 6.71], [-4.95, 9.93, 10.22], [-2.48, 12.4, 10.24], [-2.48, 12.4, 13.73], [-4.96, 9.92, 13.73], [-4.96, 9.92, 17.24], [-2.48, 12.4, 17.24], [-7.41, 7.45, 20.83], [-4.92, 9.92, 20.72], [-4.83, 10.0, 24.41], [-7.4, 7.55, 24.21], [-7.44, 12.4, 6.75], [-9.92, 9.92, 6.71], [-9.91, 9.93, 10.22], [2.48, 2.48, 10.24], [2.48, 2.48, 13.73], [0.0, 0.0, 13.73], [0.0, 0.0, 17.24], [2.48, 2.48, 17.24], [-7.46, 12.35, 20.81], [-4.97, 14.82, 20.67], [-5.08, 14.71, 24.46], [2.3, 2.35, 24.16], [-2.48, 2.48, 6.75], [0.0, 4.96, 6.71], [0.01, 4.97, 10.22], [2.48, 7.44, 10.24], [-2.48, 2.48, 13.73], [0.0, 4.96, 13.73], [0.0, 4.96, 17.24], [-2.48, 2.48, 17.24], [2.48, 7.37, 20.79], [-0.01, 4.92, 20.67], [-0.07, 4.79, 24.48], [2.45, 7.22, 24.12], [0.24, 4.64, 44.49], [1.55, 8.29, 44.49], [3.27, 5.41, 43.59], [0.67, 3.05, 43.59], [-2.25, 3.42, 43.8], [0.33, 5.79, 43.8], [-1.25, 2.43, 43.84], [-0.66, 6.8, 43.83], [-2.06, 4.55, 42.95], [1.46, 5.99, 42.95], [0.6, 8.46, 41.79], [0.42, 3.68, 41.79], [-1.36, 4.24, 41.08], [1.15, 6.68, 41.08], [1.56, 3.81, 41.03], [-0.93, 1.34, 41.03], [-0.77, 6.14, 41.08], [-1.9, 2.32, 41.08], [1.7, 4.93, 40.25], [-3.11, 4.78, 40.25], [-0.63, 3.95, 39.23], [0.86, 7.41, 39.23], [2.38, 4.64, 38.42], [-0.1, 2.16, 38.42], [1.97, 7.53, 38.42], [-0.51, 5.06, 38.42], [2.96, 6.55, 38.43], [-1.5, 6.03, 38.42], [-2.87, 3.67, 37.61], [0.61, 5.17, 37.62], [-0.23, 7.66, 36.54], [-0.39, 2.85, 36.54], [-2.17, 3.39, 35.73], [0.31, 5.87, 35.73], [0.72, 2.97, 35.73], [3.2, 5.46, 35.73], [-1.59, 5.3, 35.74], [2.21, 6.44, 35.72], [0.84, 4.08, 34.92], [1.01, 8.88, 34.92], [-1.48, 3.1, 33.85], [0.01, 6.56, 33.84], [1.54, 3.79, 33.04], [-0.94, 1.31, 33.04], [1.12, 6.68, 33.04], [-1.36, 4.21, 33.04], [2.12, 5.7, 33.04], [-2.35, 5.19, 33.03], [1.24, 7.79, 32.23], [-0.24, 4.33, 32.23], [-1.09, 6.8, 31.2], [-1.23, 2.0, 31.19], [1.99, 7.51, 30.41], [-0.53, 5.05, 30.4], [-0.1, 2.14, 30.42], [2.37, 4.63, 30.42], [-2.44, 4.46, 30.36], [1.39, 5.6, 30.36], [0.03, 3.28, 29.65], [0.2, 8.05, 29.68], [2.69, 7.22, 28.46], [-0.84, 5.75, 28.52], [0.69, 3.03, 27.87], [3.25, 5.42, 27.88], [0.28, 5.96, 27.68], [-2.07, 3.39, 27.63], [1.28, 4.96, 27.6], [-3.09, 4.37, 27.57], [0.36, 7.11, 26.98], [-0.9, 3.51, 26.96], [-3.07, 7.95, 44.49], [-1.75, 11.59, 44.49], [-0.04, 8.71, 43.59], [-2.64, 6.36, 43.59], [-5.56, 6.73, 43.8], [-2.97, 9.1, 43.8], [-4.55, 5.74, 43.84], [-3.96, 10.1, 43.83], [-5.36, 7.85, 42.95], [-1.85, 9.29, 42.95], [-2.71, 11.77, 41.79], [-2.89, 6.99, 41.79], [-4.67, 7.55, 41.08], [-2.15, 9.99, 41.08], [-1.75, 7.12, 41.03], [-4.23, 4.64, 41.03], [-4.07, 9.45, 41.08], [-5.21, 5.62, 41.08], [-1.61, 8.24, 40.25], [-6.42, 8.08, 40.25], [-3.93, 7.26, 39.23], [-2.45, 10.71, 39.23], [-0.92, 7.94, 38.42], [-3.4, 5.47, 38.42], [-1.33, 10.83, 38.42], [-3.82, 8.36, 38.42], [-0.34, 9.86, 38.43], [-4.81, 9.34, 38.42], [-6.17, 6.98, 37.61], [-2.7, 8.48, 37.62], [-3.53, 10.97, 36.54], [-3.7, 6.16, 36.54], [-5.48, 6.69, 35.73], [-3.0, 9.17, 35.73], [-2.58, 6.28, 35.73], [-0.11, 8.76, 35.73], [-4.9, 8.61, 35.74], [-1.1, 9.74, 35.72], [-2.46, 7.38, 34.92], [-2.3, 12.19, 34.92], [-4.78, 6.41, 33.85], [-3.3, 9.87, 33.84], [-1.77, 7.1, 33.04], [-4.25, 4.62, 33.04], [-2.18, 9.99, 33.04], [-4.66, 7.51, 33.04], [-1.19, 9.01, 33.04], [-5.66, 8.49, 33.03], [-2.06, 11.09, 32.23], [-3.55, 7.63, 32.23], [-4.39, 10.11, 31.2], [-4.54, 5.31, 31.2], [-1.34, 10.81, 30.41], [-3.84, 8.36, 30.41], [-3.42, 5.44, 30.42], [-0.94, 7.92, 30.44], [-5.75, 7.77, 30.38], [-1.92, 8.9, 30.38], [-3.3, 6.58, 29.65], [-3.11, 11.35, 29.65], [-0.65, 10.49, 28.51], [-4.17, 9.04, 28.5], [-2.65, 6.34, 27.86], [-0.06, 8.69, 27.91], [-3.04, 9.24, 27.67], [-5.41, 6.65, 27.68], [-2.04, 8.24, 27.66], [-6.41, 7.65, 27.66], [-2.95, 10.37, 26.95], [-4.28, 6.73, 26.95], [-6.37, 11.25, 44.49], [4.86, 4.98, 44.49], [-3.34, 12.02, 43.59], [-5.94, 9.66, 43.59], [-8.86, 10.03, 43.8], [-6.28, 12.4, 43.8], [-7.86, 9.04, 43.84], [2.65, 3.49, 43.83], [-8.67, 11.16, 42.95], [-5.15, 12.6, 42.95], [3.9, 5.16, 41.79], [-6.19, 10.29, 41.79], [-7.97, 10.85, 41.08], [-5.46, 13.3, 41.08], [-5.05, 10.42, 41.03], [-7.54, 7.95, 41.03], [2.54, 2.84, 41.08], [-8.51, 8.93, 41.08], [-4.92, 11.55, 40.25], [0.2, 1.47, 40.25], [-7.24, 10.56, 39.23], [-5.76, 14.02, 39.23], [-4.23, 11.25, 38.42], [-6.71, 8.77, 38.42], [-4.64, 14.14, 38.42], [-7.12, 11.67, 38.42], [-3.65, 13.16, 38.43], [1.8, 2.73, 38.42], [-9.48, 10.29, 37.61], [-6.01, 11.79, 37.62], [3.08, 4.35, 36.54], [-7.01, 9.46, 36.54], [-8.78, 10.0, 35.73], [-6.3, 12.48, 35.73], [-5.89, 9.58, 35.73], [-3.41, 12.07, 35.73], [1.71, 1.99, 35.74], [-4.41, 13.05, 35.72], [-5.77, 10.69, 34.92], [4.31, 5.58, 34.92], [-8.09, 9.71, 33.85], [-6.6, 13.17, 33.84], [-5.08, 10.4, 33.04], [-7.55, 7.92, 33.04], [-5.49, 13.29, 33.04], [-7.97, 10.82, 33.04], [-4.5, 12.31, 33.04], [0.96, 1.88, 33.03], [-5.37, 14.4, 32.23], [-6.85, 10.94, 32.23], [2.23, 3.51, 31.19], [-7.85, 8.61, 31.2], [-4.63, 14.12, 30.4], [-7.14, 11.68, 30.4], [-6.73, 8.75, 30.44], [-4.25, 11.23, 30.42], [0.87, 1.16, 30.36], [-5.23, 12.21, 30.36], [-6.6, 9.9, 29.68], [3.51, 4.76, 29.66], [-3.93, 13.81, 28.51], [-7.43, 12.38, 28.46], [-5.96, 9.63, 27.92], [-3.35, 12.0, 27.85], [-6.31, 12.58, 27.63], [-8.69, 9.98, 27.68], [-5.33, 11.57, 27.57], [0.23, 1.06, 27.59], [3.74, 3.84, 26.96], [-7.53, 10.06, 26.98]], "relaxed_positions_A": [[-2.48, 7.44, 6.75], [-4.96, 4.96, 6.71], [-4.95, 4.97, 10.22], [-2.48, 7.44, 10.24], [-2.48, 7.44, 13.73], [0.0, 9.92, 13.73], [-4.96, 4.96, 17.24], [-2.48, 7.44, 17.24], [-2.42, 7.43, 20.75], [-4.92, 4.98, 20.79], [-4.8, 5.07, 24.3], [-2.28, 7.44, 24.24], [-7.44, 7.44, 6.75], [-4.96, 9.92, 6.71], [-4.95, 9.93, 10.22], [-2.48, 12.4, 10.24], [-2.48, 12.4, 13.73], [-4.96, 9.92, 13.73], [-4.96, 9.92, 17.24], [-2.48, 12.4, 17.24], [-7.41, 7.45, 20.76], [-4.92, 9.91, 20.81], [-4.82, 9.98, 24.33], [-7.42, 7.54, 24.31], [-7.44, 12.4, 6.75], [-9.92, 9.92, 6.71], [-9.91, 9.93, 10.22], [2.48, 2.48, 10.24], [2.48, 2.48, 13.73], [0.0, 0.0, 13.73], [0.0, 0.0, 17.24], [2.48, 2.48, 17.24], [-7.48, 12.35, 20.77], [-4.98, 14.8, 20.78], [-5.09, 14.69, 24.39], [2.25, 2.34, 24.3], [-2.48, 2.48, 6.75], [0.0, 4.96, 6.71], [0.01, 4.97, 10.22], [2.48, 7.44, 10.24], [-2.48, 2.48, 13.73], [0.0, 4.96, 13.73], [0.0, 4.96, 17.24], [-2.48, 2.48, 17.24], [2.47, 7.37, 20.75], [-0.02, 4.9, 20.77], [-0.1, 4.8, 24.41], [2.43, 7.2, 24.22], [0.26, 4.67, 44.55], [1.58, 8.31, 44.55], [3.29, 5.43, 43.65], [0.69, 3.07, 43.65], [-2.23, 3.45, 43.86], [0.36, 5.82, 43.86], [-1.23, 2.45, 43.9], [-0.63, 6.82, 43.89], [-2.03, 4.57, 43.02], [1.48, 6.01, 43.01], [0.62, 8.49, 41.85], [0.44, 3.71, 41.85], [-1.34, 4.26, 41.14], [1.18, 6.71, 41.14], [1.58, 3.84, 41.09], [-0.9, 1.36, 41.09], [-0.74, 6.17, 41.14], [-1.88, 2.34, 41.14], [1.72, 4.96, 40.31], [-3.09, 4.8, 40.31], [-0.6, 3.98, 39.29], [0.88, 7.43, 39.29], [2.41, 4.66, 38.48], [-0.07, 2.18, 38.48], [2.0, 7.55, 38.49], [-0.49, 5.08, 38.48], [2.99, 6.58, 38.49], [-1.48, 6.06, 38.48], [-2.84, 3.7, 37.67], [0.63, 5.2, 37.68], [-0.2, 7.68, 36.6], [-0.37, 2.88, 36.6], [-2.15, 3.41, 35.79], [0.33, 5.89, 35.79], [0.75, 3.0, 35.79], [3.22, 5.48, 35.79], [-1.57, 5.32, 35.8], [2.23, 6.46, 35.79], [0.87, 4.1, 34.98], [1.03, 8.91, 34.99], [-1.45, 3.13, 33.91], [0.03, 6.58, 33.91], [1.56, 3.82, 33.1], [-0.92, 1.34, 33.1], [1.15, 6.7, 33.1], [-1.33, 4.23, 33.1], [2.14, 5.73, 33.11], [-2.33, 5.21, 33.09], [1.27, 7.81, 32.29], [-0.22, 4.35, 32.29], [-1.06, 6.82, 31.23], [-1.2, 2.03, 31.22], [2.01, 7.52, 30.38], [-0.52, 5.07, 30.38], [-0.09, 2.15, 30.42], [2.38, 4.64, 30.43], [-2.44, 4.48, 30.39], [1.41, 5.61, 30.39], [0.04, 3.27, 29.62], [0.2, 8.06, 29.67], [2.66, 7.25, 28.46], [-0.82, 5.72, 28.52], [0.69, 3.01, 27.78], [3.24, 5.42, 27.81], [0.28, 5.92, 27.67], [-2.1, 3.39, 27.61], [1.28, 4.95, 27.58], [-3.11, 4.37, 27.54], [0.32, 7.07, 26.97], [-0.93, 3.52, 26.94], [-3.04, 7.97, 44.55], [-1.73, 11.62, 44.55], [-0.01, 8.74, 43.65], [-2.61, 6.38, 43.65], [-5.53, 6.75, 43.86], [-2.95, 9.12, 43.86], [-4.53, 5.76, 43.9], [-3.94, 10.13, 43.89], [-5.34, 7.88, 43.02], [-1.82, 9.32, 43.01], [-2.69, 11.79, 41.85], [-2.86, 7.01, 41.85], [-4.64, 7.57, 41.14], [-2.13, 10.02, 41.14], [-1.72, 7.14, 41.09], [-4.21, 4.67, 41.09], [-4.05, 9.47, 41.14], [-5.18, 5.65, 41.14], [-1.59, 8.27, 40.31], [-6.39, 8.11, 40.31], [-3.91, 7.28, 39.29], [-2.43, 10.74, 39.29], [-0.9, 7.97, 38.48], [-3.38, 5.49, 38.48], [-1.31, 10.86, 38.49], [-3.79, 8.39, 38.48], [-0.32, 9.88, 38.49], [-4.78, 9.36, 38.48], [-6.15, 7.0, 37.67], [-2.68, 8.5, 37.68], [-3.51, 10.99, 36.6], [-3.68, 6.18, 36.6], [-5.45, 6.72, 35.79], [-2.98, 9.2, 35.79], [-2.56, 6.3, 35.79], [-0.08, 8.79, 35.79], [-4.88, 8.63, 35.8], [-1.08, 9.77, 35.79], [-2.44, 7.41, 34.98], [-2.27, 12.21, 34.99], [-4.76, 6.43, 33.91], [-3.27, 9.89, 33.91], [-1.75, 7.12, 33.1], [-4.23, 4.64, 33.1], [-2.16, 10.01, 33.1], [-4.64, 7.54, 33.1], [-1.17, 9.03, 33.11], [-5.63, 8.52, 33.09], [-2.04, 11.12, 32.29], [-3.52, 7.66, 32.29], [-4.36, 10.14, 31.22], [-4.51, 5.33, 31.22], [-1.33, 10.82, 30.39], [-3.83, 8.37, 30.4], [-3.41, 5.46, 30.42], [-0.93, 7.93, 30.45], [-5.74, 7.79, 30.42], [-1.9, 8.91, 30.42], [-3.29, 6.57, 29.62], [-3.12, 11.36, 29.61], [-0.67, 10.51, 28.52], [-4.14, 9.02, 28.51], [-2.65, 6.34, 27.77], [-0.06, 8.68, 27.86], [-3.03, 9.2, 27.68], [-5.44, 6.66, 27.68], [-2.03, 8.24, 27.66], [-6.4, 7.66, 27.66], [-2.97, 10.33, 26.93], [-4.32, 6.71, 26.93], [-6.35, 11.28, 44.55], [4.88, 5.0, 44.55], [-3.32, 12.04, 43.65], [-5.92, 9.69, 43.65], [-8.84, 10.06, 43.86], [-6.25, 12.43, 43.86], [-7.84, 9.07, 43.9], [2.67, 3.52, 43.89], [-8.64, 11.18, 43.02], [-5.13, 12.62, 43.01], [3.93, 5.18, 41.85], [-6.17, 10.32, 41.85], [-7.95, 10.88, 41.14], [-5.44, 13.32, 41.14], [-5.03, 10.45, 41.09], [-7.52, 7.97, 41.09], [2.56, 2.86, 41.14], [-8.49, 8.95, 41.14], [-4.89, 11.57, 40.31], [0.22, 1.5, 40.31], [-7.22, 10.59, 39.29], [-5.73, 14.04, 39.29], [-4.2, 11.27, 38.48], [-6.68, 8.8, 38.48], [-4.62, 14.16, 38.49], [-7.1, 11.69, 38.48], [-3.62, 13.19, 38.49], [1.83, 2.75, 38.48], [-9.46, 10.31, 37.67], [-5.98, 11.81, 37.68], [3.1, 4.38, 36.6], [-6.98, 9.49, 36.6], [-8.76, 10.02, 35.79], [-6.28, 12.5, 35.79], [-5.87, 9.61, 35.79], [-3.39, 12.1, 35.79], [1.74, 2.02, 35.8], [-4.38, 13.07, 35.79], [-5.75, 10.71, 34.98], [4.34, 5.6, 34.99], [-8.06, 9.74, 33.91], [-6.58, 13.2, 33.91], [-5.05, 10.43, 33.1], [-7.53, 7.95, 33.1], [-5.46, 13.32, 33.1], [-7.95, 10.85, 33.1], [-4.47, 12.34, 33.11], [0.98, 1.9, 33.09], [-5.34, 14.42, 32.29], [-6.83, 10.96, 32.29], [2.25, 3.53, 31.22], [-7.83, 8.63, 31.23], [-4.62, 14.13, 30.38], [-7.13, 11.7, 30.38], [-6.71, 8.76, 30.45], [-4.23, 11.24, 30.41], [0.88, 1.18, 30.38], [-5.21, 12.21, 30.39], [-6.59, 9.89, 29.67], [3.5, 4.77, 29.63], [-3.96, 13.83, 28.51], [-7.39, 12.36, 28.47], [-5.96, 9.64, 27.87], [-3.34, 12.0, 27.75], [-6.3, 12.55, 27.61], [-8.72, 9.97, 27.67], [-5.32, 11.55, 27.53], [0.22, 1.05, 27.57], [3.75, 3.81, 26.95], [-7.57, 10.03, 26.98]], "largest_force_eV_per_A": 0.036}, "run_times": ["structure search with the learned potential PET-MAD and D3 (258 atoms): 875 s on 16 vCPUs (AMD EPYC).", "r²SCAN+rVV10 potentials and edges of a bulk crystal in our DFT code, 2 runs (2 to 10 atoms): 4 to 12 s each on 16 vCPUs (AMD EPYC).", "HSE06 band edges of a bulk crystal in our DFT code, 2 runs (2 to 10 atoms): 7 to 19 s each on 16 vCPUs (AMD EPYC).", "r²SCAN+rVV10 relaxation of a slab in our DFT code, 3 runs (48 to 258 atoms): 48 to 2,475 s each on 16 vCPUs (AMD EPYC, Intel Xeon).", "r²SCAN+rVV10 single point of a slab in our DFT code (258 atoms): 989 s on 60 vCPUs (Intel Xeon).", "r²SCAN+rVV10 single point of a slab in our DFT code, 2 runs (48 to 210 atoms): 28 to 424 s each on 16 vCPUs (AMD EPYC, Intel Xeon)."]}